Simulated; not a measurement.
{"series": "Adsorption of compounds of Al on bare β-Ga₂O₃(010), beyond DFT", "what_changes": "the ligands", "about": "These values are gathered from the members' own records, and the series may have further members that aren't given here. A pair of members is compared in the methods that have both. The methods disagree on it if two put it in opposite orders, each by more than any stated margin, and it's otherwise too close to tell if one is within that margin. Signs are counted likewise. A percentage is null where the mean size is within the margin. Agreement between methods doesn't show that they're right.", "quantities": [{"quantity": "adsorption energy, in eV", "methods_and_checks": ["Plane-wave PAW DFT, with one adsorbate in a periodic slab's cell. A learned potential proposed the poses, r²SCAN+rVV10 relaxed the best, and the other functionals took its lowest structure, which they relaxed again on metals and left as it was elsewhere, so another form may be lower in them. Each value is for the lowest structure found in which the adsorbate stays whole, counted from the clean slab and the free adsorbate, and is negative for binding. A member that reacted in every start, or in effect in its lowest structure, is missing. Reactions weren't searched for and no barrier was calculated, so a member with no remark on a lower product may be only metastable too. Members can also differ in their cell, as each one's coverage shows, and unlike surfaces in their slab's thickness and in how fully they're ended. The methods beyond DFT are single points on r²SCAN+rVV10's structures. The RPA takes the whole slab and PBEsol's orbitals, and rSE adds renormalised single excitations. A CCSD(T)-corrected value is RPA+rSE's on the slab, or failing that r²SCAN+rVV10's, plus CCSD(T)'s difference from it on a capped cluster."], "members": [{"member": "AlCl3", "note": "0.7 per nm²; Al bonded to the surface's O at 1.82 Å; counted from a metastable form of the clean slab; counted from the monomer, though its vapour can be largely dimers; the search also met a lower product of a reaction, at -4.70 eV in r²SCAN+rVV10; in r²SCAN+rVV10 its class is unchecked against measurements; in RPA+rSE its class is unchecked against measurements", "RPA+rSE": -3.52, "RPA": -3.27, "r²SCAN+rVV10": -3.64, "rev-vdW-DF2": -3.2, "RPBE-D3": -2.76, "HSE06-D3": -3.73, "ωB97M-V": -3.7}, {"member": "AlMe2Cl", "note": "0.7 per nm²; Al bonded to the surface's O at 1.79 Å; counted from a metastable form of the clean slab; counted from the monomer, though its vapour can be largely dimers; the search also met a lower product of a reaction, at -5.13 eV in r²SCAN+rVV10; in r²SCAN+rVV10 its class is unchecked against measurements; in RPA+rSE its class is unchecked against measurements", "RPA+rSE": -2.9, "RPA": -2.74, "r²SCAN+rVV10": -3.15, "rev-vdW-DF2": -2.62, "RPBE-D3": -2.28, "HSE06-D3": -3.18, "ωB97M-V": -3.12}, {"member": "AlMe3", "note": "0.7 per nm²; Al bonded to the surface's O at 1.76 Å, with 1 Al–C bond much stretched; counted from a metastable form of the clean slab; counted from the monomer, though its vapour can be largely dimers; the search also met a lower product of a reaction, at -4.84 eV in r²SCAN+rVV10; in r²SCAN+rVV10 its class is unchecked against measurements; its own record has a doubt; in RPA+rSE its class is unchecked against measurements", "RPA+rSE": -2.49, "RPA": -2.35, "r²SCAN+rVV10": -2.72, "rev-vdW-DF2": -2.31, "RPBE-D3": -2.09, "HSE06-D3": -2.7, "ωB97M-V": -2.73}], "agreement": {"margin": 0.05, "all methods": {"on_each_member's_sign": {"agree": 3, "disagree": 0}, "on_each_pair's_order": {"agree": 3, "disagree": 0}}, "RPA against RPA+rSE": {"on_each_member's_sign": {"agree": 3, "disagree": 0}, "on_each_pair's_order": {"agree": 3, "disagree": 0}, "mean_difference": 0.183, "mean_absolute_difference_as_percent_of_the_mean_size": 6.2, "mean_absolute_difference_in_changes_between_members_as_percent_of_their_mean_size": 10.7}, "r²SCAN+rVV10 against RPA+rSE": {"on_each_member's_sign": {"agree": 3, "disagree": 0}, "on_each_pair's_order": {"agree": 3, "disagree": 0}, "mean_difference": -0.2, "mean_absolute_difference_as_percent_of_the_mean_size": 6.7, "mean_absolute_difference_in_changes_between_members_as_percent_of_their_mean_size": 12.6}, "rev-vdW-DF2 against RPA+rSE": {"on_each_member's_sign": {"agree": 3, "disagree": 0}, "on_each_pair's_order": {"agree": 3, "disagree": 0}, "mean_difference": 0.26, "mean_absolute_difference_as_percent_of_the_mean_size": 8.8, "mean_absolute_difference_in_changes_between_members_as_percent_of_their_mean_size": 13.6}, "RPBE-D3 against RPA+rSE": {"on_each_member's_sign": {"agree": 3, "disagree": 0}, "on_each_pair's_order": {"agree": 3, "disagree": 0}, "mean_difference": 0.593, "mean_absolute_difference_as_percent_of_the_mean_size": 20.0, "mean_absolute_difference_in_changes_between_members_as_percent_of_their_mean_size": 35.0}, "HSE06-D3 against RPA+rSE": {"on_each_member's_sign": {"agree": 3, "disagree": 0}, "on_each_pair's_order": {"agree": 3, "disagree": 0}, "mean_difference": -0.233, "mean_absolute_difference_as_percent_of_the_mean_size": 7.9, "mean_absolute_difference_in_changes_between_members_as_percent_of_their_mean_size": 6.8}, "ωB97M-V against RPA+rSE": {"on_each_member's_sign": {"agree": 3, "disagree": 0}, "on_each_pair's_order": {"agree": 3, "disagree": 0}, "mean_difference": -0.213, "mean_absolute_difference_as_percent_of_the_mean_size": 7.2, "mean_absolute_difference_in_changes_between_members_as_percent_of_their_mean_size": 5.8}}}]}